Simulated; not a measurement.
{"title": "Ordered monolayers of R–PO(OH)₂ (R = undecyl) on bare GaN(10-10)", "method": "Plane-wave PAW DFT in VASP 6.6.1, at 0 K with no vibrations. rev-vdW-DF2 relaxed the structures, and r²SCAN+rVV10, optB88-vdW and BEEF-vdW are single points on those. The three vdW-DFs use VASP's recommended PAW datasets at 500 eV, and r²SCAN+rVV10 harder ones at 600 eV. The single points have real-space projectors, a dipole correction and on a metal a finer mesh of k-points than the relaxations. Smearing is Gaussian, of 0.15 eV on a metal and otherwise 0.03, and energies are extrapolated to none. At each density, rigid molecules with extended chains were packed from random starts, the learned potential PET-MAD-S with D3 relaxed and varied the best of those, and DFT relaxed the lowest few. The free molecule is the lowest of up to four conformers, with its chain extended. A second search on the potential began from the lowest arrangements of the heads and their protons that it had found with ethyl tails.", "known_errors": "This kind of calculation missed our marks against measured monolayers, each of which was compared at its measured density, or else at the one with the lowest energy per molecule. For 33 layers the change of work function was off by 0.5 to 0.6 eV (69 to 87%, by the functional), mostly too negative, which is about as poor as guessing one value. Only 8 of those were measured from a clean face, and there rev-vdW-DF2 was off by 0.4 eV (56%). The tilts of 22 were off by 23° (109%), mostly too large. The thicknesses of 13 were off by 18%, and the densities of 18 by 19%, both mostly too small. The energies are unchecked. A second, harder search of 55 random layers found a packing over 0.1 eV lower for 3 of them, by up to 0.3 eV (16%). It moved their changes of work function, which depend strongly on the packing, by about 0.14 eV (12%) on average, and by up to 1.6 eV. Finer k-points moved 16 layers' energies by at most 0.02 eV (0.3% on average). The layer is a perfect crystal with at most three molecules in its cell, on a flat face. So small a cell can space the heads unevenly, which overstates a layer's crowding. A real layer has disordered chains, domains and pinholes, and may rebuild the face, as thiolates do on Cu, Ag and Au by binding adatoms. The search started from the stated form of the head, with acidic protons free to move, so another form may be lower. No barrier to forming the layer, or to its falling apart, was calculated. The energies leave out the entropy that a gas loses on binding, and any solvent, so they don't by themselves say which density forms. ", "face": {"name": "bare GaN(10-10)", "made": "The slab was cut from the bulk crystal, with 4 bilayers and a bare, relaxed back. The lowest 2 are held. It keeps the lattice constants of r²SCAN+rVV10, and was relaxed again in each layer's own cell."}, "molecule": {"formula": "C₁₁H₂₅O₃P", "smiles": "OP(=O)(O)CCCCCCCCCCC", "R": "undecyl"}, "equation": "R–PO(OH)₂ → RPO₃H* + H*", "notation": "* marks what is on the face, and a negative energy is downhill from the clean face and the gas. The H* is on one of the face's anions. A tilt is from the face's normal, and the thickness runs from the clean face's highest atom to each molecule's highest, both other than H, and is averaged over the cell's molecules. The change of work function is that of the vacuum level over the face, against that under the slab. It leaves out band bending.", "layers": [{"molecules_per_nm²": 4.06, "area_per_molecule_Å²": 24.7, "molecules_in_the_cell": 2, "k_points": "2×3", "energy_of_the_equation_per_molecule_eV": {"rev-vdW-DF2": -5.1, "r²SCAN+rVV10": -5.45, "optB88-vdW": -5.64, "BEEF-vdW": -4.62}, "energy_per_area_in_rev-vdW-DF2_eV_per_nm²": -20.7, "change_of_work_function_eV": {"rev-vdW-DF2": 0.49, "r²SCAN+rVV10": 0.61, "optB88-vdW": 0.51, "BEEF-vdW": 0.67}, "tilt_of_each_tail_degrees": [42, 44], "thickness_Å": 13.4, "gauche_bonds_within_the_cell's_tails": 0, "each_molecule's_bonds_to_the_face_Å": ["O–Ga 1.87", "O–Ga 1.85, O–Ga 1.86"], "packings_relaxed_with_the_potential": 480, "DFT's_other_packings_above_it_eV_per_molecule": [0.04, 0.07], "notes_on_the_results": {"doubts": ["Protons moved as it relaxed. In each cell the molecules have given 3 to the face, where by the equation they give 2. The values are of the relaxed structure."]}}, {"molecules_per_nm²": 3.04, "area_per_molecule_Å²": 32.9, "molecules_in_the_cell": 1, "k_points": "3×3", "energy_of_the_equation_per_molecule_eV": {"rev-vdW-DF2": -5.93, "r²SCAN+rVV10": -6.36, "optB88-vdW": -6.45, "BEEF-vdW": -5.47}, "energy_per_area_in_rev-vdW-DF2_eV_per_nm²": -18.0, "change_of_work_function_eV": {"rev-vdW-DF2": 0.43, "r²SCAN+rVV10": 0.56, "optB88-vdW": 0.45, "BEEF-vdW": 0.61}, "tilt_of_each_tail_degrees": [58], "thickness_Å": 10.7, "gauche_bonds_within_the_cell's_tails": 0, "each_molecule's_bonds_to_the_face_Å": ["O–Ga 1.85, O–Ga 1.85"], "packings_relaxed_with_the_potential": 240, "DFT's_other_packings_above_it_eV_per_molecule": [0.01, 0.07], "notes_on_the_results": {"doubts": ["Protons moved as it relaxed. In each cell the molecules have given 2 to the face, where by the equation they give 1. The values are of the relaxed structure."]}}, {"molecules_per_nm²": 2.43, "area_per_molecule_Å²": 41.1, "molecules_in_the_cell": 2, "k_points": "1×3", "energy_of_the_equation_per_molecule_eV": {"rev-vdW-DF2": -5.84, "r²SCAN+rVV10": -6.27, "optB88-vdW": -6.37, "BEEF-vdW": -5.4}, "energy_per_area_in_rev-vdW-DF2_eV_per_nm²": -14.2, "change_of_work_function_eV": {"rev-vdW-DF2": 0.52, "r²SCAN+rVV10": 0.62, "optB88-vdW": 0.54, "BEEF-vdW": 0.68}, "tilt_of_each_tail_degrees": [65, 63], "thickness_Å": 9.1, "gauche_bonds_within_the_cell's_tails": 1, "each_molecule's_bonds_to_the_face_Å": ["O–Ga 1.86, O–Ga 1.87", "O–Ga 1.85, O–Ga 1.87"], "packings_relaxed_with_the_potential": 479, "DFT's_other_packings_above_it_eV_per_molecule": [0.07, 0.11], "notes_on_the_results": {"doubts": ["Protons moved as it relaxed. In each cell the molecules have given 4 to the face, where by the equation they give 2. The values are of the relaxed structure."]}}], "between_the_densities": {"molecules_per_nm²_with_the_lowest_energy_per_molecule": {"rev-vdW-DF2": 3.04, "r²SCAN+rVV10": 3.04, "optB88-vdW": 3.04, "BEEF-vdW": 3.04}, "one_density_is_within_0.05_eV_of_the_lowest_in_every_method": true, "energy_of_each_added_molecule_eV": {"from 2.43 to 3.04 per nm²": {"rev-vdW-DF2": -6.3, "r²SCAN+rVV10": -6.7, "optB88-vdW": -6.8, "BEEF-vdW": -5.8}, "from 3.04 to 4.06 per nm²": {"rev-vdW-DF2": -2.6, "r²SCAN+rVV10": -2.7, "optB88-vdW": -3.2, "BEEF-vdW": -2.1}}, "note": "An added molecule's energy is a small difference between two layers, which magnifies their errors several times."}, "structure_of_one_layer": {"molecules_per_nm²": 4.06, "cell_Å": [[-8.053, 1.516, 0.0], [-0.323, -6.063, 0.0], [0.0, 0.0, 48.0]], "atoms_Å": ["Ga -1.47 -0.62 1.25 held", "N -2.65 -5.10 1.00 held", "Ga -1.55 -3.80 1.80 held", "N -2.48 -2.09 1.88 held", "Ga -0.33 -6.04 3.78 held", "N -1.26 -4.34 3.73 held", "Ga -8.21 -1.52 4.62 held", "N -1.09 -1.32 4.65 held", "Ga -6.99 -3.78 6.51", "N -7.91 -2.07 6.49", "Ga -1.56 -3.78 7.40", "N -2.49 -2.06 7.46", "Ga -8.07 1.52 9.28", "N -1.27 -4.35 9.23", "Ga -0.17 -3.07 10.18", "N -3.90 -2.82 10.16", "Ga -7.06 -3.65 1.25 held", "N -7.91 -2.07 1.00 held", "Ga -6.81 -0.77 1.80 held", "N -7.74 0.94 1.88 held", "Ga -5.59 -3.01 3.78 held", "N -6.52 -1.31 3.73 held", "Ga -5.42 -0.00 4.62 held", "N -6.68 -4.35 4.65 held", "Ga -4.19 -2.26 6.51", "N -5.12 -0.55 6.50", "Ga -6.82 -0.76 7.43", "N -7.76 0.96 7.43", "Ga -5.60 -3.02 9.28", "N -6.52 -1.31 9.29", "Ga -5.41 -0.01 10.24", "N -1.08 -1.35 10.20", "Ga -4.27 -2.13 1.25 held", "N -5.12 -0.56 1.00 held", "Ga -4.02 0.75 1.80 held", "N -5.27 -3.61 1.88 held", "Ga -2.80 -1.50 3.78 held", "N -3.73 0.21 3.73 held", "Ga -2.95 -4.55 4.62 held", "N -3.88 -2.83 4.65 held", "Ga -1.40 -0.75 6.51", "N -2.66 -5.10 6.49", "Ga -4.35 -5.30 7.44", "N -5.28 -3.58 7.43", "Ga -2.80 -1.48 9.31", "N -3.71 0.22 9.31", "Ga -2.95 -4.50 10.20", "N -6.68 -4.38 10.14", "O -6.48 0.11 13.93", "P -5.12 0.36 13.16", "O -5.06 -0.68 11.95", "O -4.97 1.76 12.64", "C -3.88 -0.15 14.36", "C -4.18 -1.38 15.23", "C -3.09 -1.56 16.30", "C -3.31 -2.76 17.23", "C -2.17 -2.94 18.24", "C -2.33 -4.15 19.15", "C -1.15 -4.36 20.09", "C -1.30 -5.59 21.00", "C -0.13 -5.78 21.97", "C -0.28 -7.02 22.86", "C 0.90 -7.20 23.82", "H -1.13 -1.03 11.19", "H -3.75 0.73 15.01", "H -2.93 -0.28 13.81", "H -5.16 -1.26 15.71", "H -4.25 -2.29 14.59", "H -2.10 -1.65 15.81", "H -3.04 -0.64 16.91", "H -3.41 -3.68 16.62", "H -4.27 -2.65 17.77", "H -1.21 -3.02 17.69", "H -2.08 -2.02 18.85", "H -2.47 -5.06 18.53", "H -3.26 -4.05 19.74", "H -1.01 -3.46 20.72", "H -0.22 -4.46 19.50", "H -1.40 -6.50 20.37", "H -2.24 -5.51 21.57", "H 0.82 -5.85 21.40", "H -0.04 -4.88 22.61", "H -1.22 -6.95 23.43", "H -0.37 -7.91 22.21", "H 0.98 -6.35 24.51", "H 1.85 -7.28 23.27", "H 0.78 -8.12 24.43", "O -2.45 -4.62 11.97", "P -1.05 -4.70 12.66", "O -0.64 -6.16 12.78", "O 0.01 -3.85 11.86", "C -1.21 -3.82 14.22", "C -0.01 -4.06 15.16", "C -0.19 -5.29 16.04", "C 1.03 -5.58 16.90", "C 0.86 -6.82 17.78", "C 2.04 -7.05 18.72", "C 1.86 -8.26 19.64", "C 3.03 -8.46 20.59", "C 2.87 -9.66 21.52", "C 4.07 -9.86 22.45", "C 3.93 -11.07 23.37", "H -6.76 -4.07 11.13", "H -2.16 -4.12 14.70", "H -1.30 -2.76 13.94", "H 0.92 -4.13 14.57", "H 0.12 -3.17 15.80", "H -1.08 -5.16 16.68", "H -0.41 -6.18 15.41", "H 1.24 -4.70 17.54", "H 1.91 -5.71 16.25", "H -0.07 -6.72 18.38", "H 0.72 -7.70 17.14", "H 2.20 -6.15 19.34", "H 2.97 -7.18 18.12", "H 1.71 -9.17 19.03", "H 0.92 -8.14 20.22", "H 3.17 -7.55 21.20", "H 3.96 -8.58 20.00", "H 1.95 -9.55 22.12", "H 2.73 -10.58 20.91", "H 4.99 -9.96 21.84", "H 4.21 -8.94 23.06", "H 3.79 -12.00 22.79", "H 3.05 -10.97 24.03", "H 4.81 -11.20 24.01", "H -4.11 -2.58 11.15", "H -7.57 -5.41 13.51"]}, "run_times": ["rev-vdW-DF2 relaxation of a molecule in VASP, with the learned potential PET-MAD-S choosing the steps, 4 runs (40 atoms): 436 to 760 s each on 32 vCPUs (AMD EPYC).", "single points of a molecule in VASP, in rev-vdW-DF2, optB88-vdW, BEEF-vdW (40 atoms): 299 s on 32 vCPUs (Intel Xeon).", "single points of a molecule in VASP, in r²SCAN+rVV10 (40 atoms): 511 s on 32 vCPUs (AMD EPYC).", "search over packings with the learned potential PET-MAD-S and D3, 20 runs (74 to 160 atoms): 721 to 2,854 s each on 32 vCPUs (AMD EPYC, Intel Xeon).", "rev-vdW-DF2 relaxation in VASP, with the learned potential PET-MAD-S choosing the steps, 11 runs (72 to 160 atoms): 400 to 4,009 s each on 32 vCPUs (AMD EPYC, Intel Xeon).", "rev-vdW-DF2 relaxation in VASP, with the learned potential PET-MAD-S choosing the steps, 6 runs (32 to 48 atoms): 432 to 1,043 s each on 16 vCPUs (AMD EPYC).", "single points in VASP, in rev-vdW-DF2, optB88-vdW, BEEF-vdW, 4 runs (72 to 160 atoms): 485 to 3,141 s each on 32 vCPUs (AMD EPYC, Intel Xeon).", "single points in VASP, in r²SCAN+rVV10, 6 runs (32 to 160 atoms): 1,507 to 7,901 s each on 32 vCPUs (AMD EPYC, Intel Xeon).", "single points in VASP, in rev-vdW-DF2, with spin, 3 runs (72 to 160 atoms): 538 to 1,082 s each on 32 vCPUs (AMD EPYC, Intel Xeon).", "single points in VASP, in rev-vdW-DF2, optB88-vdW, BEEF-vdW, 2 runs (32 to 48 atoms): 788 to 1,329 s each on 16 vCPUs (AMD EPYC, Intel Xeon).", "search over packings with the learned potential PET-MAD-S and D3, 10 runs (45 to 72 atoms): 197 to 412 s each on 16 vCPUs (AMD EPYC, Intel Xeon)."]}